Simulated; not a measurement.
{"material": "Pn-3m SiC₂N₄(100) on Ibam Ba₂ZnAs₂(010)", "family": "junctions of semiconductors and insulators", "design": {"substrate": "Ba2ZnAs2", "film": "SiC2N4", "fit": 1}, "method": "One abrupt interface between two stoichiometric slabs in vacuum, at 0 K, with the film strained to the substrate. Indices are on the axes of each space group's standard setting. Each crystal was relaxed beforehand in r²SCAN+rVV10 in VASP. The learned potential PET-MAD ranked its faces and endings, and with D3 chose the arrangement, and but for magnetic metals and some other magnets set the film's thinning and inner displacements and each slab's far face, which DFT holds as they are. r²SCAN+rVV10 in our DFT code (PAW, 480 eV, dipole correction) relaxed up to 6 Å on each side of the interface, and the same atoms of each slab alone, for up to three pairs of endings. The values are those of the pair with the highest work of separation less the cost of its two cuts, which is the potential's less what the bare slabs gain in DFT. Band edges are those of the unstrained bulk crystals in HSE06, plus any spin–orbit shift from r²SCAN in VASP, lined up by the atoms' potentials in each slab's middle, and followed to the interface along any field there.", "check_against_measurements": {"summary": "The valence offsets were compared with published measurements on 103 pairs, whatever face was measured, and the conduction offsets on 40, many of them derived from measured gaps. They were 0.91 and 0.93 eV off (root mean square). Half of the valence offsets were within 0.38 eV, but 19 missed by over 1 eV, and the worst by 3.9 eV. Sorted afterwards, those with a face that is said to be made neutral by a partly filled plane, or with a warning of a field, did no better than predicting no change, and those with a gap of over 6 eV were about 1.2 eV off. The work and the dipole are unchecked. About a fifth of the library was added after this comparison: most of its magnets, ordered alloys and semimetals, every crystal of over 24 atoms, and those with Pr, Nd or a noble gas.", "properties": {"valence offset": {"bar": "missed, with a mean error in a change of 0.92 eV, against a bar of 0.35 and 1.76 for predicting no change", "least_change_taken_as_resolved": "0.95 eV"}, "conduction offset": {"bar": "missed, with a mean error in a change of 0.70 eV, against a bar of 0.35 and 1.42 for predicting no change", "least_change_taken_as_resolved": "0.95 eV"}}}, "known_limit": "Our DFT code often warns that a k-mesh, which is shifted off Γ, lacks the crystal's symmetry. For 107 bulk crystals with that warning, the HSE06 gaps were within 0.1 eV of VASP's. Its effect on the slabs is untested.", "warnings": ["Nothing tests how far the two crystals would react in time, or whether this interface could be grown. Other faces, endings or oxygen contents can give very different values."], "caution": "Some of these results are doubtful; see the notes after them.", "substrate": {"formula": "Ba2ZnAs2", "space_group": "Ibam", "lattice_lengths_A": [6.881, 13.437, 6.543], "face": "(010)", "cells_in_the_ending": 1, "outer_planes_before_relaxing": "Ba₂, As₂ at 0.4 Å, Zn₂ at 1.9 Å", "on_the_relaxed_bare_face": "each element's outermost atom lies at a depth of 0.0 Å for Ba, 0.4 Å for As and 1.9 Å for Zn", "hse06_gap_eV": 1.12, "r2scan_rvv10_gap_without_spin_orbit_coupling_eV": 0.87, "spin_orbit_coupling_included": true, "bare_ionisation_energy_eV": 2.96, "bare_electron_affinity_eV": 1.84}, "film": {"formula": "SiC2N4", "space_group": "Pn-3m", "lattice_lengths_A": [6.639, 6.639, 6.639], "face": "(100)", "cells_in_the_ending": 1, "outer_planes_before_relaxing": "N, C at 0.7 Å, N at 1.4 Å, Si at 2.4 Å (the cut goes through a plane of N₂, and leaves it partly filled, with N)", "on_the_relaxed_bare_face": "each element's outermost atom lies at a depth of 0.0 Å for C, 0.0 Å for N and 0.8 Å for Si", "note": "The lattice lengths are the unstrained crystal's, and the bare levels the strained film's.", "hse06_gap_eV": 5.56, "r2scan_rvv10_gap_without_spin_orbit_coupling_eV": 4.79, "spin_orbit_coupling_included": false, "bare_ionisation_energy_eV": 8.9, "bare_electron_affinity_eV": 3.33}, "fit": "1 cell of SiC₂N₄(100) on 1 of Ba₂ZnAs₂(010), with [001] along [001], in 45.0 Å² and 82 atoms; the film is strained by +3.6% and −1.5% in the plane and −2.7% along its normal", "values": {"valence_offset_eV": -3.09, "conduction_offset_eV": 1.36, "work_of_separation_J_per_m2": 0.43, "shortest_distance_across_A": 2.77, "interface_dipole_eV": 2.86, "alignment": "straddling (type I), with the lower conduction edge in Ba₂ZnAs₂ and the higher valence edge in Ba₂ZnAs₂"}, "standard_errors": {}, "definitions": {"valence_offset_eV": "The film's valence edge less the substrate's.", "conduction_offset_eV": "The film's conduction edge less the substrate's.", "work_of_separation_J_per_m2": "The energy to part the interface into two relaxed slabs, with the film still strained.", "shortest_distance_across_A": "The shortest distance between an atom of the substrate and one of the film.", "interface_dipole_eV": "How far joining raises the film's levels against the substrate's, from where a common vacuum level puts them."}, "search": ["the learned potential PET-MAD, with D3's dispersion, relaxed 32 placings, and has a work of separation of 0.70 J/m² for this one", "Ba₂ZnAs₂ ends, before relaxing and in one cell of its face, in Ba₂, As₂ at 0.4 Å, Zn₂ at 1.9 Å", "SiC₂N₄ ends, before relaxing and in one cell of its face, in N, C at 0.7 Å, N at 1.4 Å, Si at 2.4 Å (the cut goes through a plane of N₂, and leaves it partly filled, with N)"], "other_endings": [], "bonding": "shortest distance across 2.77 Å (N–Ba, the film's atom first); contacts within 1.17 times their covalent radii and 0.7 Å of both atoms' shortest: N–Ba 4.4 per nm² at 2.77–2.80 Å, C–Ba 2.2 per nm² at 3.32 Å", "structure": {"cell_A": [[6.543, 0.0, 0.0], [0.0, 6.881, 0.0], [0.0, 0.0, 57.6]], "symbols": "Ba Ba As As Zn Zn As As Ba Ba Ba Ba As As Zn Zn As As Ba Ba Ba Ba As As Zn Zn As As Ba Ba Ba Ba As As Zn Zn As As Ba Ba N C N Si N N C C N N Si N N C C N N Si N N C C N N Si N N C C N N Si N N C C N N Si N C N", "substrate_atoms": 40, "positions_from_the_learned_potential_A": [[6.54, 5.43, 6.7], [3.27, 1.46, 6.7], [3.27, 4.83, 7.15], [6.54, 2.06, 7.15], [1.64, 3.45, 8.59], [4.91, 3.45, 8.59], [3.27, 2.05, 9.98], [6.54, 4.84, 9.98], [6.54, 1.34, 10.44], [3.27, 5.55, 10.44], [3.27, 2.1, 13.38], [0.0, 4.78, 13.38], [6.54, 1.39, 13.81], [3.27, 5.5, 13.81], [4.91, 6.88, 15.25], [1.64, 6.88, 15.25], [0.0, 5.5, 16.7], [3.27, 1.39, 16.7], [3.27, 4.78, 17.12], [6.54, 2.1, 17.12], [0.0, 5.54, 20.1], [3.27, 1.34, 20.1], [3.27, 4.83, 20.52], [6.54, 2.06, 20.52], [1.64, 3.44, 21.97], [4.91, 3.44, 21.97], [3.27, 2.06, 23.41], [0.0, 4.83, 23.41], [6.54, 1.34, 23.84], [3.27, 5.54, 23.84], [3.16, 2.12, 26.81], [6.44, 4.75, 26.82], [6.41, 1.37, 27.19], [3.16, 5.49, 27.2], [4.79, 6.87, 28.63], [1.51, 0.01, 28.64], [6.46, 5.51, 30.02], [3.12, 1.34, 30.02], [3.22, 4.84, 30.64], [6.33, 1.97, 30.73], [2.62, 5.84, 50.9], [2.49, 0.08, 50.61], [2.27, 1.33, 50.25], [3.32, 2.1, 49.3], [3.06, 3.55, 48.58], [4.82, 1.51, 48.93], [2.41, 4.5, 48.2], [5.79, 1.16, 48.3], [1.85, 5.45, 47.75], [0.24, 0.84, 47.71], [1.03, 6.56, 46.77], [2.21, 0.49, 45.89], [6.41, 5.73, 45.89], [2.66, 1.39, 45.22], [5.95, 4.83, 45.21], [3.13, 2.29, 44.56], [5.5, 3.94, 44.53], [4.31, 3.11, 43.62], [3.49, 4.29, 42.68], [5.1, 1.9, 42.7], [2.68, 4.83, 41.99], [5.93, 1.38, 41.98], [1.84, 5.35, 41.29], [0.24, 0.86, 41.29], [1.04, 6.55, 40.37], [2.21, 0.49, 39.42], [6.41, 5.73, 39.43], [2.66, 1.39, 38.76], [5.95, 4.83, 38.75], [3.13, 2.29, 38.1], [5.5, 3.94, 38.07], [4.35, 3.05, 37.26], [3.54, 4.06, 36.13], [5.27, 1.91, 36.35], [2.53, 4.39, 35.6], [6.05, 1.05, 36.14], [1.51, 4.66, 34.95], [0.39, 0.19, 35.93], [0.24, 5.71, 35.01], [5.48, 5.5, 34.05], [5.24, 4.44, 33.37], [4.95, 3.51, 32.71]], "relaxed_positions_A": [[6.54, 5.43, 6.7], [3.27, 1.46, 6.7], [3.27, 4.83, 7.15], [6.54, 2.06, 7.15], [1.64, 3.45, 8.59], [4.91, 3.45, 8.59], [3.27, 2.05, 9.98], [6.54, 4.84, 9.98], [6.54, 1.34, 10.44], [3.27, 5.55, 10.44], [3.27, 2.1, 13.38], [0.0, 4.78, 13.38], [6.54, 1.39, 13.81], [3.27, 5.5, 13.81], [4.91, 6.88, 15.25], [1.64, 6.88, 15.25], [0.0, 5.5, 16.7], [3.27, 1.39, 16.7], [3.27, 4.78, 17.12], [6.54, 2.1, 17.12], [0.0, 5.54, 20.1], [3.27, 1.34, 20.1], [3.27, 4.83, 20.52], [6.54, 2.06, 20.52], [1.64, 3.44, 21.97], [4.91, 3.44, 21.97], [3.27, 2.06, 23.41], [0.0, 4.83, 23.41], [6.54, 1.34, 23.84], [3.27, 5.54, 23.84], [3.15, 2.09, 26.84], [6.43, 4.71, 26.81], [6.4, 1.35, 27.21], [3.15, 5.44, 27.21], [4.76, 6.82, 28.64], [1.49, -0.03, 28.65], [6.43, 5.44, 29.99], [3.09, 1.31, 30.04], [3.17, 4.79, 30.68], [6.28, 1.9, 30.78], [2.8, 6.06, 51.01], [2.66, 0.31, 50.71], [2.45, 1.55, 50.36], [3.5, 2.32, 49.4], [3.24, 3.77, 48.69], [5.0, 1.73, 49.03], [2.59, 4.73, 48.3], [5.97, 1.38, 48.41], [2.03, 5.67, 47.85], [0.41, 1.06, 47.82], [1.21, 6.78, 46.87], [2.39, 0.72, 45.99], [6.59, 5.95, 46.0], [2.84, 1.61, 45.32], [6.13, 5.06, 45.32], [3.31, 2.52, 44.66], [5.68, 4.16, 44.64], [4.49, 3.33, 43.72], [3.67, 4.51, 42.79], [5.28, 2.13, 42.8], [2.86, 5.05, 42.1], [6.11, 1.6, 42.09], [2.02, 5.58, 41.4], [0.41, 1.09, 41.39], [1.22, 6.78, 40.47], [2.39, 0.72, 39.53], [6.59, 5.95, 39.54], [2.84, 1.61, 38.86], [6.13, 5.06, 38.86], [3.31, 2.52, 38.2], [5.68, 4.16, 38.18], [4.55, 3.25, 37.29], [3.81, 4.31, 36.2], [5.42, 2.07, 36.48], [2.76, 4.59, 35.66], [6.04, 1.1, 36.15], [1.77, 4.92, 35.05], [0.18, 0.16, 35.8], [0.14, 5.45, 35.19], [5.86, 5.38, 33.74], [5.36, 4.4, 33.14], [4.85, 3.52, 32.52]], "largest_force_eV_per_A": 0.058}, "notes_on_the_results": {"warnings": ["In the slab of SiC₂N₄, the elements' potentials have shifted from the bulk's by amounts that differ by 0.33 eV, and their mean places its edges.", "SiC₂N₄'s bare levels, and so the dipole, are those of its partly filled plane, and may be far from a real surface's. So may the line-up, where the crystals hardly bond.", "The joined cell has next to no gap in r²SCAN, so the offsets depend on how the states there are filled.", "The joined cell has rearranged, moving an atom of Si in SiC₂N₄ by 2.1 Å, and another search could end elsewhere.", "Alone, the slab of SiC₂N₄ has rearranged, moving an atom of N by 2.8 Å. Its bare levels are that slab's, and the work is measured against it."]}, "run_times": ["structure search with the learned potential PET-MAD and D3 (82 atoms): 359 s on 16 vCPUs (AMD EPYC).", "r²SCAN+rVV10 potentials and edges of a bulk crystal in our DFT code, 2 runs (10 to 14 atoms): 5 to 11 s each on 16 vCPUs (AMD EPYC).", "HSE06 band edges of a bulk crystal in our DFT code, 2 runs (10 to 14 atoms): 7 to 13 s each on 16 vCPUs (AMD EPYC).", "r²SCAN+rVV10 relaxation of a slab in our DFT code, 3 runs (40 to 82 atoms): 68 to 323 s each on 16 vCPUs (Intel Xeon).", "r²SCAN+rVV10 single point of a slab in our DFT code, 3 runs (40 to 82 atoms): 28 to 215 s each on 16 vCPUs (Intel Xeon)."]}